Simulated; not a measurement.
{"formula": "Sb2OTe2", "space_group": "C2/m", "property": "effective masses", "method": {"name": "r²SCAN+rVV10 without spin–orbit coupling or phonons, as the bare bands' conductivity masses, averaged over each edge's carriers at 300 K", "program": "The DFT code and BoltzTraP2 26.3.1"}, "notes": ["The layers lie in the bc plane.", "A carrier's mass is the harmonic mean over directions.", "The distance to the next band is the least at one k-point, among the states within 0.1 eV of the edge.", "Spin–orbit coupling on its heavy atoms can change the masses markedly.", "Coordinates of k are in the reciprocal axes of the conventional cell.", "The remaining notes are on the crystal's structure and ground state.", "The ground state's two gaps alone don't show whether spin–orbit coupling has inverted the bands.", "Without spin–orbit coupling, a narrow gap in r²SCAN+rVV10 of a compound of Sb, Te, Hg or Tl can be too wide as well as too narrow."], "caution": "Some of these results are doubtful; see the notes after them.", "structure": {"cell": {"a": 12.039, "b": 4.227, "c": 11.207, "beta": 103.61}, "sites": [["Sb", "4i", 0.1138, 0, 0.3781], ["Sb", "4i", 0.2087, 0, 0.8801], ["O", "4i", 0.2591, 0, 0.0641], ["Te", "4i", 0.351, 0, 0.4078], ["Te", "4i", 0.4268, 0, 0.8213]], "relaxed_in": "r²SCAN+rVV10", "starting_structure": "a guess, made by putting other elements into another crystal's structure, and relaxing or resizing it with learned potentials"}, "values": {"electron_mass_mₑ": 0.28, "electron_masses_by_direction_mₑ": {"at 2° from a": 0.11, "along b": 0.89, "at 2° from the normal to the ab plane": 2.4}, "electron_mass_within_layers_mₑ": 0.91, "electron_density_of_states_mass_mₑ": 1.2, "effective_density_of_conduction_states_at_300_K_per_cm3": 3.2e+19, "conduction_bottom_at": "near k = (1, 0.2, −0.5)", "distance_to_the_next_conduction_band_eV": 0.69, "hole_mass_mₑ": 0.51, "hole_masses_by_direction_mₑ": {"along b": 0.34, "at 16° from the normal to the ab plane": 0.36, "at 16° from a": 10}, "hole_mass_within_layers_mₑ": 0.39, "hole_density_of_states_mass_mₑ": 1.5, "effective_density_of_valence_states_at_300_K_per_cm3": 4.5e+19, "valence_top_at": "near k = (1, 0.1, 0)", "distance_to_the_next_valence_band_eV": 0.34}, "ground_state": {"method": "r²SCAN+rVV10", "program": "dft", "energy_above_hull_meV_per_atom": 50, "magnetic_order": "none"}, "notes_on_the_results": {"notes": ["Spin–orbit coupling may invert these bands, which would make these masses false.", "The gap of these bands, 0.19 eV, is well under HSE06's with spin–orbit coupling, 0.35, so a light band's mass is probably too light."], "on_the_method": {"known_error": "These bands' gap is far from HSE06's, which our tests don't cover, and a light band's mass can then be off by a factor of two or more."}}, "run_times": {"this_property": ["r²SCAN+rVV10 single point with band energies, 6 runs (10 atoms, 96 k-points): from 8 s (bands at 58 k-points) to 26 s (bands at 320 k-points) on 16 vCPUs (AMD EPYC), summing to 1.9 min.", "r²SCAN+rVV10 single point with band energies (10 atoms, 96 k-points, bands at 2 k-points): 13 s on 4 vCPUs (AMD EPYC).", "BoltzTraP2, band interpolation and Boltzmann transport (10 atoms, 3 bands, 682 irreducible k-points): 25 s on 4 vCPUs (AMD EPYC).", "Together these used 32 vCPU-minutes."]}}